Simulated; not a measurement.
{"formula": "Cs3LuAs2", "space_group": "Ibam", "property": "effective masses", "method": {"name": "r²SCAN+rVV10 without spin–orbit coupling or phonons, as the bare bands' conductivity masses, averaged over each edge's carriers at 300 K", "program": "The DFT code and BoltzTraP2 26.3.1", "known_error": "In our tests against HSE06 with spin–orbit coupling, r²SCAN's mean masses were 8% off for the electrons of 12 semiconductors and 13% off for the holes of nine, which were mostly too light."}, "notes": ["A carrier's mass is the harmonic mean over directions.", "The distance to the next band is the least at one k-point, among the states within 0.1 eV of the edge."], "caution": "The crystal's structure or ground state is in some doubt; see the notes after the results.", "structure": {"cell": {"a": 8.51, "b": 15.936, "c": 7.25}, "sites": [["Cs", "4a", 0, 0, 0.25], ["Cs", "8j", 0.2315, 0.3158, 0], ["Lu", "4b", 0.5, 0, 0.25], ["As", "8j", 0.1774, 0.5923, 0]], "relaxed_in": "r²SCAN+rVV10", "starting_structure": "a guess, made by putting other elements into another crystal's structure, and relaxing or resizing it with learned potentials"}, "values": {"electron_mass_mₑ": 0.4, "electron_masses_by_direction_mₑ": {"along a": 0.34, "along b": 0.43, "along c": 0.46}, "electron_density_of_states_mass_mₑ": 0.39, "effective_density_of_conduction_states_at_300_K_per_cm3": 6e+18, "conduction_bottom_at": "Γ", "distance_to_the_next_conduction_band_eV": 0.42, "hole_mass_mₑ": 0.74, "hole_masses_by_direction_mₑ": {"along c": 0.49, "along a": 0.54, "along b": 5.8}, "hole_density_of_states_mass_mₑ": 1.1, "effective_density_of_valence_states_at_300_K_per_cm3": 2.9e+19, "valence_top_at": "Γ", "distance_to_the_next_valence_band_eV": 0.22}, "ground_state": {"method": "r²SCAN+rVV10", "program": "dft", "energy_above_hull_meV_per_atom": 2, "magnetic_order": "none"}, "notes_on_the_results": {"notes": ["The remaining notes are on the crystal's structure and ground state.", "At its size, the gap in r²SCAN+rVV10 is typically 20 to 40% too narrow, by our tests, and can be under half the real one."]}, "run_times": {"this_property": ["r²SCAN+rVV10 single point with band energies, 6 runs (12 atoms, 48 k-points): from 11 s (bands at 26 k-points) to 47 s (bands at 320 k-points) on 16 vCPUs (Intel Xeon), summing to 2.7 min.", "BoltzTraP2, band interpolation and Boltzmann transport (12 atoms, 4 bands, 289 irreducible k-points): 6 s on 4 vCPUs (AMD EPYC).", "Together these used 44 vCPU-minutes."]}}